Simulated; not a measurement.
{"series": "OH replaced by Br, on hydroxylated monoclinic ZrO₂(-111), with 4.5 bridging OH per nm²", "what_changes": "the coverage", "about": "These values are gathered from the members' own records, and the series may have further members that aren't given here. A pair of members is compared in the methods that have both. The methods disagree on it if two put it in opposite orders, each by more than any stated margin, and it's otherwise too close to tell if one is within that margin. Signs are counted likewise. A percentage is null where the mean size is within the margin. Agreement between methods doesn't show that they're right.", "quantities": [{"quantity": "the mean energy of OH(surface) + HBr(g) → Br(surface) + H₂O(g), in eV", "methods_and_checks": ["r²SCAN+rVV10, on the lowest structures that a search on learned potentials and DFT's relaxations found. A mean or a change counts from the starting surface. RPBE, rev-vdW-DF2 and HSE06 are single points on the r²SCAN+rVV10 structures and lattice, and of those only rev-vdW-DF2 has dispersion. The cell keeps the untreated lattice, so a modified layer can be strained. Energies have no zero-point, thermal or spin–orbit terms, and none is a barrier. These values haven't been checked against measurements."], "members": [{"member": "0.8 per nm², or 1/3 for each (1×1) cell of the unreconstructed face", "note": "The added atoms lie on the surface, and break none of its back bonds.", "r²SCAN+rVV10": -0.75, "RPBE": -0.62, "rev-vdW-DF2": -0.66, "HSE06": -0.75}, {"member": "1.5 per nm², or 2/3 for each (1×1) cell of the unreconstructed face", "note": "The added atoms lie on the surface, and break none of its back bonds.", "r²SCAN+rVV10": -0.72, "RPBE": -0.58, "rev-vdW-DF2": -0.64, "HSE06": -0.72}, {"member": "3.0 per nm², or 4/3 for each (1×1) cell of the unreconstructed face", "note": "The added atoms lie on the surface, and break none of its back bonds.", "r²SCAN+rVV10": -0.55, "RPBE": -0.4, "rev-vdW-DF2": -0.48, "HSE06": -0.54}, {"member": "4.5 per nm², or 2 for each (1×1) cell of the unreconstructed face", "note": "The added atoms lie on the surface, and break none of its back bonds.", "r²SCAN+rVV10": -0.38, "RPBE": -0.24, "rev-vdW-DF2": -0.32, "HSE06": -0.37}], "agreement": {"margin": 0.03, "all methods": {"on_each_member's_sign": {"agree": 4, "disagree": 0}, "on_each_pair's_order": {"agree": 5, "disagree": 0, "too_close_to_tell": 1}}, "RPBE against r²SCAN+rVV10": {"on_each_member's_sign": {"agree": 4, "disagree": 0}, "on_each_pair's_order": {"agree": 5, "disagree": 0, "too_close_to_tell": 1}, "mean_difference": 0.14, "mean_absolute_difference_as_percent_of_the_mean_size": 23.3, "mean_absolute_difference_in_changes_between_members_as_percent_of_their_mean_size": 4.7}, "rev-vdW-DF2 against r²SCAN+rVV10": {"on_each_member's_sign": {"agree": 4, "disagree": 0}, "on_each_pair's_order": {"agree": 5, "disagree": 0, "too_close_to_tell": 1}, "mean_difference": 0.075, "mean_absolute_difference_as_percent_of_the_mean_size": 12.5, "mean_absolute_difference_in_changes_between_members_as_percent_of_their_mean_size": 7.8}, "HSE06 against r²SCAN+rVV10": {"on_each_member's_sign": {"agree": 4, "disagree": 0}, "on_each_pair's_order": {"agree": 5, "disagree": 0, "too_close_to_tell": 1}, "mean_difference": 0.005, "mean_absolute_difference_as_percent_of_the_mean_size": 0.8, "mean_absolute_difference_in_changes_between_members_as_percent_of_their_mean_size": 3.1}}}, {"quantity": "the rise of the vacuum level over the slab's inside, in eV", "methods_and_checks": ["r²SCAN+rVV10, on the lowest structures that a search on learned potentials and DFT's relaxations found. A mean or a change counts from the starting surface. RPBE, rev-vdW-DF2 and HSE06 are single points on the r²SCAN+rVV10 structures and lattice, and of those only rev-vdW-DF2 has dispersion. The cell keeps the untreated lattice, so a modified layer can be strained. Energies have no zero-point, thermal or spin–orbit terms, and none is a barrier. These values haven't been checked against measurements."], "members": [{"member": "0.8 per nm², or 1/3 for each (1×1) cell of the unreconstructed face", "r²SCAN+rVV10": 0.39, "RPBE": 0.39, "rev-vdW-DF2": 0.37, "HSE06": 0.4}, {"member": "1.5 per nm², or 2/3 for each (1×1) cell of the unreconstructed face", "r²SCAN+rVV10": 0.73, "RPBE": 0.73, "rev-vdW-DF2": 0.68, "HSE06": 0.74}, {"member": "3.0 per nm², or 4/3 for each (1×1) cell of the unreconstructed face", "r²SCAN+rVV10": 1.25, "RPBE": 1.23, "rev-vdW-DF2": 1.16, "HSE06": 1.26}, {"member": "4.5 per nm², or 2 for each (1×1) cell of the unreconstructed face", "r²SCAN+rVV10": 1.67, "RPBE": 1.61, "rev-vdW-DF2": 1.54, "HSE06": 1.68}], "agreement": {"margin": 0.03, "all methods": {"on_each_member's_sign": {"agree": 4, "disagree": 0}, "on_each_pair's_order": {"agree": 6, "disagree": 0}}, "RPBE against r²SCAN+rVV10": {"on_each_member's_sign": {"agree": 4, "disagree": 0}, "on_each_pair's_order": {"agree": 6, "disagree": 0}, "mean_difference": -0.02, "mean_absolute_difference_as_percent_of_the_mean_size": 2.0, "mean_absolute_difference_in_changes_between_members_as_percent_of_their_mean_size": 4.6}, "rev-vdW-DF2 against r²SCAN+rVV10": {"on_each_member's_sign": {"agree": 4, "disagree": 0}, "on_each_pair's_order": {"agree": 6, "disagree": 0}, "mean_difference": -0.0725, "mean_absolute_difference_as_percent_of_the_mean_size": 7.2, "mean_absolute_difference_in_changes_between_members_as_percent_of_their_mean_size": 8.5}, "HSE06 against r²SCAN+rVV10": {"on_each_member's_sign": {"agree": 4, "disagree": 0}, "on_each_pair's_order": {"agree": 6, "disagree": 0}, "mean_difference": 0.01, "mean_absolute_difference_as_percent_of_the_mean_size": 1.0, "mean_absolute_difference_in_changes_between_members_as_percent_of_their_mean_size": 0.0}}}]}